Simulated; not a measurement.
{"property": "segregation of a dopant, solute or vacancy to a planar fault", "host": "Ir", "host_structure": "fcc", "fault": "top of the slip by 1/6[1 1 -2] on (1 1 1)", "guest": "Cr on a site of Ir", "series": ["Guests on sites of Ir at the top of the slip by 1/6[1 1 -2] on (1 1 1) in fcc Ir"], "definition": "A segregation energy is that of the cell with the guest at a site, less that with it at the reference, 10.0 Å from the fault's middle. A negative one means that the fault binds the guest. The crystal has slipped by 0.58 of the vector, where its energy is highest, so a negative one lowers the barrier to slip.", "method": "r²SCAN, with plane waves and PAW, in a fixed periodic cell of 120 sites, in which the faults lie 22 Å apart and the guest 9.4 Å from its images. The learned potential PET-MAD, which knows no charge, relaxed 15 starts, with the guest or its neighbours pushed off each site. r²SCAN relaxed every atom, from each ideal site, keeping each start's symmetry, with each atomic plane's centre held sideways. The plane waves faded out smoothly about a cutoff of 570 eV, with Gaussian smearing of 0.2 eV, and energies are taken to zero width. It was relaxed on 4×4×1 k-points, and its energy is on 7×7×2. The DFT code's search for lower electronic states ran on each final structure, on the coarser mesh, and included magnetic ones. PBEsol and RPBE repeated the main sites as single points on r²SCAN's structures, at 390 and 390 eV. The structures were scaled by 0.996 for PBEsol and 1.011 for RPBE, which brings the pure host to that functional's own volume. There is no spin–orbit coupling, and no vibration or temperature. Neighbours are listed out to 3.32 Å, or to 1.22 times the nearest one's distance if that is more.", "known_errors": "These segregation energies haven't been checked against measurements. Wider or longer cells, or denser k-meshes, moved the energies of ten substitutional solutes in nonmagnetic elemental metals by 0.005 eV (5%) on average, and at most by 0.02. Larger cells weren't tried in compounds. A search with three times the starts and no symmetry changed one of 13 cases drawn at random, none of them an interstitial, by over 0.01 eV. That was Ni in TiN, by 0.06, which can leave its site in several directions. A metal's expansion is an estimate, corrected by the finer mesh's stress and a guessed stiffness, and can differ by 0.05 Å from its relaxed structure's.", "doubts": ["Some of these results are doubtful; see the notes after them."], "segregation_energy_on_the_site_nearest_the_fault's_middle_eV": {"r2SCAN": 0.049, "PBEsol": 0.117, "RPBE": 0.079}, "agreement": "The methods agree on the sign. They span 0.068, or 83% of their mean size.", "lowest_site_near_the_fault": {"height_ang": -3.37, "segregation_energy_eV": {"r2SCAN": -0.102, "PBEsol": -0.118, "RPBE": -0.102}}, "sites": [{"height_ang": -1.16, "segregation_energy_eV": {"r2SCAN": 0.049, "PBEsol": 0.117, "RPBE": 0.079}, "r2SCAN": {"without_the_guest": {"neighbours_ang": "2 Ir at 2.695, 3 Ir at 2.707, 6 Ir at 2.719, 1 Ir at 3.220", "bader_charge_e": -0.02}, "neighbours_ang": "2 Ir at 2.662, 2 Ir at 2.683, 2 Ir at 2.695, 2 Ir at 2.702, 2 Ir at 2.709, 1 Ir at 2.730, 1 Ir at 3.190", "move_off_the_site_ang": 0.03, "bader_charge_e": 1.12, "moment_muB": 2.43, "segregation_on_the_coarser_mesh_eV": 0.056}}, {"height_ang": -3.37, "segregation_energy_eV": {"r2SCAN": -0.102, "PBEsol": -0.118, "RPBE": -0.102}, "r2SCAN": {"without_the_guest": {"neighbours_ang": "3 Ir at 2.707, 9 Ir at 2.718", "bader_charge_e": 0.02}, "neighbours_ang": "2 Ir at 2.661, 1 Ir at 2.669, 5 Ir at 2.692, 1 Ir at 2.695, 2 Ir at 2.710, 1 Ir at 2.716", "move_off_the_site_ang": 0.02, "bader_charge_e": 1.14, "moment_muB": 2.17, "segregation_on_the_coarser_mesh_eV": -0.097}}, {"height_ang": -5.58, "segregation_energy_eV": {"r2SCAN": 0.021}, "r2SCAN": {"without_the_guest": {"neighbours_ang": "12 Ir at 2.718", "bader_charge_e": 0.0}, "neighbours_ang": "12 Ir at 2.694", "move_off_the_site_ang": 0.0, "bader_charge_e": 1.13, "moment_muB": 2.21, "segregation_on_the_coarser_mesh_eV": 0.024}}, {"height_ang": -7.8, "segregation_energy_eV": {"r2SCAN": 0.012}, "r2SCAN": {"without_the_guest": {"neighbours_ang": "12 Ir at 2.719", "bader_charge_e": 0.0}, "neighbours_ang": "9 Ir at 2.693, 3 Ir at 2.699", "move_off_the_site_ang": 0.0, "bader_charge_e": 1.13, "moment_muB": 2.23, "segregation_on_the_coarser_mesh_eV": 0.018}}, {"height_ang": -10.02, "role": "the reference", "stands_at_eV": 0.0, "r2SCAN": {"without_the_guest": {"neighbours_ang": "12 Ir at 2.719", "bader_charge_e": 0.0}, "neighbours_ang": "10 Ir at 2.694, 2 Ir at 2.697", "move_off_the_site_ang": 0.0, "bader_charge_e": 1.13, "moment_muB": 2.23}}], "change_in_the_fault's_energy_for_each_percent_of_those_sites_mJ_per_m2": {"about": "It's an estimate for dilute guests spread at random, with no segregation. One part sums the energies on the 6 atomic planes of Ir nearest the fault, and is uncertain by about 1.8, from the reference alone. The other is from the fault's own stress, as each per cent changes the lattice by −0.036%, taken as alike along all axes.", "r2SCAN": -1.6, "its_parts": {"from_the_sites": -1.6, "from_the_lattice": 0.0}}, "relaxation_volume_at_the_reference_from_the_cell's_pressure_r2SCAN_ang3": -1.5, "clean_fault_r2SCAN": {"energy_mJ_per_m2": 730, "expansion_along_the_normal_ang": 0.07, "volume_for_each_site_ang3": 14.26}, "perfect_crystal_r2SCAN": {"space_group": "Fm-3m (225)", "unstrained_cell_to_which_the_indices_refer": {"a_ang": 3.845, "b_ang": 3.845, "c_ang": 3.845, "alpha": 90.0, "beta": 90.0, "gamma": 90.0}, "bulk_modulus_at_fixed_shape_and_sites_GPa": 377}, "structures_r2SCAN": {"about": "The atoms are those nearest the guest, in Å from it, with z along the fault's normal.", "cell_ang": [[8.157, -4.709, 0.0], [0.0, 9.419, 0.0], [-0.571, 1.24, 22.269]], "at_a_height_of_-1.16_ang": ["Cr 0.000 0.000 0.000", "Ir -0.582 1.239 2.282", "Ir 0.782 -1.123 2.283", "Ir 2.683 -0.008 -0.029", "Ir 1.334 2.329 -0.028", "Ir -0.016 1.546 -2.207", "Ir 1.331 -0.785 -2.208", "Ir 1.330 -2.352 -0.030", "Ir -1.373 2.328 -0.030", "Ir -1.359 -2.343 -0.037", "Ir -2.709 -0.004 -0.037", "Ir -1.364 -0.787 -2.229", "Ir -1.936 -1.117 2.276", "Ir 2.125 1.227 2.288", "Ir 2.700 1.559 -2.222", "Ir -0.011 -3.141 -2.226", "Ir -2.726 1.562 -2.227", "Ir -0.585 -3.476 2.291", "Ir -3.304 1.232 2.291", "Ir 3.492 -1.119 2.290", "Ir 0.777 3.585 2.290", "Ir -0.583 -0.336 4.486", "Ir 2.130 -3.474 2.292", "Ir -1.944 3.582 2.292", "Ir 4.066 2.347 -0.023", "Ir 4.063 -0.794 -2.227", "Ir 4.064 -2.363 -0.028", "Ir -0.014 4.702 -0.028", "Ir 1.346 0.777 -4.442", "Ir 2.707 -3.144 -2.228"], "at_the_reference": ["Cr 0.000 0.000 0.000", "Ir 1.346 2.332 0.000", "Ir -1.347 -2.331 0.000", "Ir 2.693 0.000 0.000", "Ir 1.347 -2.333 0.000", "Ir -2.693 0.000 0.000", "Ir -1.347 2.333 0.000", "Ir 1.348 -0.778 -2.202", "Ir -0.001 -1.557 2.201", "Ir -1.348 0.778 2.201", "Ir 0.000 1.557 -2.201", "Ir 1.348 0.779 2.202", "Ir -1.348 -0.779 -2.202", "Ir 2.715 1.568 -2.213", "Ir -2.716 -1.568 2.213", "Ir 0.000 -3.135 -2.213", "Ir 2.715 -1.568 2.213", "Ir -2.715 1.568 -2.214", "Ir 0.000 3.136 2.213", "Ir 1.358 0.784 -4.434", "Ir 0.000 -1.568 -4.435", "Ir -1.358 0.784 -4.435", "Ir 0.000 1.568 4.436", "Ir -1.358 -0.784 4.436", "Ir 1.358 -0.784 4.436", "Ir 2.720 3.137 2.216", "Ir 4.076 -0.787 -2.217", "Ir -4.077 0.787 2.216", "Ir -2.720 -3.137 -2.217", "Ir -1.357 3.924 -2.217"]}, "notes_on_the_results": {"doubts": ["In PBEsol the largest moments at the main sites are 0.73, 1.22 and 0.52 μB, unlike r²SCAN's, so its energies are of another magnetic state."]}, "run_times": ["r²SCAN relaxation of the perfect crystal, in the DFT code (1 atoms): 14 s on 8 vCPUs (AMD EPYC).", "r²SCAN single points of the perfect crystal, in the DFT code (10 atoms): 239 s on 8 vCPUs (AMD EPYC).", "r²SCAN relaxations and single points along a slip, in the DFT code, 2 runs (10 atoms): 245 to 1,993 s each on 16 vCPUs (AMD EPYC).", "a search of a guest's sites and forms on the learned potential PET-MAD (120 atoms): 45 s on 16 vCPUs (Intel Xeon).", "r²SCAN runs of the wide cell without a guest, in the DFT code, 2 runs (120 atoms): 252 to 1,418 s each on 16 vCPUs (AMD EPYC).", "r²SCAN relaxation and single point of a guest at one site, in the DFT code, 5 runs (120 atoms): 3,105 to 6,385 s each on 32 vCPUs (Intel Xeon).", "PBEsol search for the perfect crystal's volume, in the DFT code (1 atoms): 5 s on 8 vCPUs (AMD EPYC).", "PBEsol single points on r²SCAN's structures, in the DFT code, 3 runs (120 atoms): 1,035 to 2,549 s each on 32 vCPUs (AMD EPYC, Intel Xeon).", "RPBE search for the perfect crystal's volume, in the DFT code (1 atoms): 4 s on 8 vCPUs (AMD EPYC).", "RPBE single points on r²SCAN's structures, in the DFT code, 3 runs (120 atoms): 1,312 to 1,567 s each on 32 vCPUs (AMD EPYC 9755, Intel Xeon)."]}